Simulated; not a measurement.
{"film": "amorphous In–Ga oxide (In:Ga = 1:2)", "defect": "an oxygen vacancy", "series": "Oxygen vacancies in amorphous In–Ga oxide (In:Ga = 1:2), from site to site", "method": "Plane-wave PAW DFT in our DFT code, at the one k-point (¼, ¼, ¼) and at the film's own fixed lattice. r²SCAN found the structures, with the middle of a smooth cutoff at 330 eV in the searches and then at 540 eV. HSE06, DD-PBE0 and HISS are single points at those structures, at 510 eV. DD-PBE0 has 1/ε∞ = 0.284 of exact exchange, by the film's calculated ε∞, and HISS is a double range-separated hybrid. An even number of electrons was relaxed without spin, and then tested for a lower magnetic state in r²SCAN, but in the hybrids only at saddles with a narrow gap. \"HSE06, relaxed\" is no single point, but has each structure converged again in HSE06. At each charge DFT relaxed starting structures about the site, and for a full shell that stayed there a learned potential proposed more. The lowest form at the site was taken, which needn't be the lowest in the cell. Where hops were searched, it then settled, step by step, into any lower minimum that it reaches with its electrons kept, either over less than 0.2 eV or, if that minimum is no hop away, by a way no higher than its lowest hop. Values are for the settled form unless they say otherwise. A vacancy lies at that O site of the perfect film which is left over when all O are matched to those by the least movement, so it can move while trapped electrons stay on some of the same metals. An ionised one often settles at another site, and its main level then includes that move. Annealing, which wasn't done, would let an ionised one find lower sites and the glass close up further about it, and so raise its levels. A hop moves an O or H by over 1.5 Å to another site, or changes what an H is bonded to. It keeps any trapped electrons at every minimum and saddle on its way, and in r²SCAN has a barrier back of at least 0.15 eV. Its barrier is r²SCAN's highest saddle over the start, with no zero-point energy or correction for images. Where it has several, those within 0.1 eV of that one were tested too, and some lower ones, as where its prefactor is large. Its rate adds the waiting time over any of them that lengthens the wait by a quarter or more in some method. An untested one may still be the slowest. A rate is along that one way, and counts no time in any minimum but the start. A hop's end may fall further. A single hop may be undone, so these aren't the activation energies of diffusion. Climbing-image nudged elastic bands (NEBs) ran towards the likeliest neighbouring minima. A saddle was sought at each hump, and any that converged was relaxed down both sides, until saddles, or NEBs with no hump, joined the two ends, or a few rounds had run. The lowest hops found are given, with each sort of end in turn. Rates are from harmonic transition-state theory with quantum modes and no thermal expansion, times Skodje and Truhlar's tunnelling factor for a parabolic barrier. A prefactor is one saddle's rate divided by exp(−barrier/kT), so it includes the zero-point energy, which the barrier leaves out. Every method's rate has r²SCAN's prefactor, in which any other mode within 15 cm⁻¹ of zero counts as 15. The modes are the whole cell's, at the lower cutoff. Structures and charges are r²SCAN's. In, Ga and Zn count as bonded to O within 2.65, 2.35 and 2.5 Å, and to H within 2.45, 2.2 and 2.25. A bond to O is broken or made if it passes that by 0.15 Å on both sides. Coordinates are in Å from the O, the vacant site, the H or the middle of two H.", "film's_making": "The film is modelled by 8 cubic, periodic and stoichiometric cells of 180 atoms, with no surface and no hydrogen of their own. A learned potential cooled each from a melt, at 10 K/ps from 1,900 to 700 K, at no pressure. r²SCAN relaxed the cells to zero pressure, though a cube keeps a shear stress of about 1 GPa, and aged them: it put a vacancy (neutral, and +2) or a proton at each O, or a hydride beside each metal atom, relaxed, undid that and relaxed again, and kept any form that was over 0.04 eV lower with no O–O or metal–metal bond. A wider search can still find lower ones. A sputtered or ALD film isn't made so, and its structure may differ.", "known_errors": "At 34 sites r²SCAN's search was repeated with twice the effort and another seed. Of their 50 lowest barriers, 37 stayed within 0.05 eV. The rest moved by a median of 24%, and three several-fold, mostly as the defect began in another form. At the full cutoff and with opposite finite differences, 12 hops' r²SCAN prefactors moved by 0.08 of a decade (root mean square; 20%), but the harmonic approximation itself wasn't tested. Converged again in cells eight times as large, in r²SCAN at the lower cutoff, 61 barriers moved by 0.10 eV (root mean square; 12% of their mean), and most where the defect rearranges the film widely. Nine more had saddles whose filled level lay over r²SCAN's conduction edge or within 0.3 eV of it, and at least four of those ionised. Even with their electrons kept at the defect, the nine fell by 25% on average (17% in HSE06 at those structures), and two by over 75%. At the same structures, 31 r²SCAN barriers differed in VASP by 0.05 eV (root mean square; 6%). Against the RPA at the same structures, 36 barriers of defects with H were on average 12% lower in r²SCAN, and 7 to 8% in HSE06 and DD-PBE0, while HISS's scattered by 12%. For 24 of bare vacancies, the root mean square difference was 5% in HSE06 and DD-PBE0, 10% in r²SCAN and 14% in HISS. ", "lab_check": "We found no measured barrier or rate that is known to be this defect's, so these values are unchecked. Models of films' anneals and transistors' drift that were built on like calculations have missed their tests against measurements.", "cell": {"atoms": "In24 Ga48 O108", "side_Å": 13.07, "film's_density_g/cm³": 5.82}, "site": "cell 6, site 160 (InGa3), an O that was chosen at random, apart from its cell's others", "charges": [{"charge": "+2", "start": {"vacant_O_site_in_the_perfect_film,_which_isn't_the_chosen_one": {"its_metals_(and_how_many_O_each_has)": "Ga at 1.83 Å (5 O), Ga at 1.93 Å (5 O), In at 2.16 Å (6 O)", "Bader_charge_e": -1.32, "electron's_potential_energy_over_the_mean_at_O_eV": 0.15}}, "search": "20 relaxations at neighbouring places, 76 NEBs and 77 saddles", "hops": [{"hop": "the vacancy moves", "saddles_on_the_way": 1, "film's_change": {"furthest_move": "O by 1.51 Å", "move_over_0.5_Å": "1 O and 1 Ga", "bonds_broken": "2 Ga–O", "bonds_made": "2 Ga–O"}, "saddle": {"its_unstable_mode_moves_most": "O", "moving_O's_metals": "Ga at 1.75 Å (4 O), In at 1.97 Å (5 O)", "atoms_within_3.5_Å_of_the_moving_O_xyz": "O 0.00 0.00 0.00; Ga -1.34 -0.68 0.89; In 0.84 0.50 -1.71; O -1.50 0.55 2.27; O -0.67 -2.28 1.55; O 2.29 1.64 -0.39; Ga 1.65 1.86 1.41; O 2.55 -0.77 -1.67; O 0.13 2.91 1.27; O -0.22 -0.66 -3.15; O -3.23 -0.61 0.47; O -0.06 2.15 -2.59; O 2.03 0.75 2.72", "imaginary_wavenumber_cm⁻¹": 66}, "end": {"metals_about_the_emptied_site": "InGa3"}, "end_over_the_start_eV": {"r²SCAN": -0.19, "HSE06": -0.12, "DD-PBE0": -0.1, "HISS": -0.02, "HSE06, relaxed": -0.12}, "barrier_eV": {"r²SCAN": 0.58, "HSE06": 0.57, "DD-PBE0": 0.57, "HISS": 0.59, "HSE06, relaxed": 0.57}, "barrier's_range_across_methods": {"eV": 0.02, "percent_of_their_mean": 3}, "zero-point_change_eV": -0.01, "rates": {"100 °C": {"prefactor_THz": 8.9, "log10_of_the_rate_per_second": {"r²SCAN": 5.2, "HSE06": 5.3, "DD-PBE0": 5.2, "HISS": 5.0, "HSE06, relaxed": 5.2}, "range_in_decades": 0.2}, "250 °C": {"prefactor_THz": 9.2, "log10_of_the_rate_per_second": {"r²SCAN": 7.4, "HSE06": 7.5, "DD-PBE0": 7.4, "HISS": 7.3, "HSE06, relaxed": 7.5}, "range_in_decades": 0.2}, "400 °C": {"prefactor_THz": 9.4, "log10_of_the_rate_per_second": {"r²SCAN": 8.7, "HSE06": 8.7, "DD-PBE0": 8.7, "HISS": 8.6, "HSE06, relaxed": 8.7}, "range_in_decades": 0.1}}}, {"hop": "the vacancy moves", "saddles_on_the_way": 3, "at_the_highest": "a rearrangement on the way", "film's_change": {"furthest_move": "O by 2.50 Å", "move_over_0.5_Å": "5 O and 2 Ga", "bonds_broken": "1 In–O and 5 Ga–O", "bonds_made": "2 In–O and 4 Ga–O"}, "saddle": {"its_unstable_mode_moves_most": "O", "moving_O's_metals": "Ga at 1.86 Å (4 O), Ga at 2.13 Å (5 O), In at 2.17 Å (6 O)", "atoms_within_3.5_Å_of_the_moving_O_xyz": "O 0.00 0.00 0.00; Ga 0.62 0.44 -1.70; Ga 0.46 -2.06 -0.24; In -2.09 -0.48 0.37; Ga 0.46 1.55 1.79; O 1.79 -1.05 -1.44; O -1.36 1.92 1.50; O -1.35 -2.53 0.13; O -1.42 -0.90 2.37; O 1.27 0.20 2.66; O -0.81 0.75 -2.86; O -2.79 1.04 -0.85; O 0.98 -2.79 1.39; O 1.78 1.82 -2.08; O 2.31 2.08 1.28", "imaginary_wavenumber_cm⁻¹": 106}, "end": {"metals_about_the_emptied_site": "InGa2"}, "end_over_the_start_eV": {"r²SCAN": 0.17, "HSE06": 0.18, "DD-PBE0": 0.18, "HISS": 0.14, "HSE06, relaxed": 0.17}, "barrier_eV": {"r²SCAN": 0.87, "HSE06": 0.94, "DD-PBE0": 0.97, "HISS": 1.08, "HSE06, relaxed": 0.94}, "barrier's_range_across_methods": {"eV": 0.21, "percent_of_their_mean": 22}, "zero-point_change_eV": -0.04, "rates": {"100 °C": {"prefactor_THz": 30.0, "log10_of_the_rate_per_second": {"r²SCAN": 1.8, "HSE06": 0.8, "DD-PBE0": 0.3, "HISS": -1.1, "HSE06, relaxed": 0.8}, "range_in_decades": 2.9}, "250 °C": {"prefactor_THz": 27.0, "log10_of_the_rate_per_second": {"r²SCAN": 5.1, "HSE06": 4.4, "DD-PBE0": 4.0, "HISS": 3.0, "HSE06, relaxed": 4.4}, "range_in_decades": 2.1}, "400 °C": {"prefactor_THz": 25.0, "log10_of_the_rate_per_second": {"r²SCAN": 6.9, "HSE06": 6.4, "DD-PBE0": 6.1, "HISS": 5.3, "HSE06, relaxed": 6.4}, "range_in_decades": 1.6}}}, {"hop": "the vacancy moves", "saddles_on_the_way": 2, "film's_change": {"furthest_move": "O by 2.01 Å", "move_over_0.5_Å": "2 O, 2 Ga and 1 In", "bonds_broken": "1 In–O and 2 Ga–O", "bonds_made": "1 In–O and 3 Ga–O"}, "saddle": {"its_unstable_mode_moves_most": "O", "moving_O's_metals": "Ga at 1.81 Å (4 O), In at 2.05 Å (5 O), Ga at 2.20 Å (5 O)", "atoms_within_3.5_Å_of_the_moving_O_xyz": "O 0.00 0.00 0.00; Ga -0.74 -1.66 -0.01; In 1.49 0.91 1.07; Ga -1.00 1.91 -0.44; O 0.63 2.59 0.19; O -2.15 -1.37 -1.20; O -2.59 1.15 0.24; Ga 1.46 -0.10 -2.54; O -1.21 1.49 -2.22; O 0.71 -2.89 -0.10; O 1.04 0.09 3.11; O 0.00 -0.95 -3.16; O -1.48 -2.60 1.41; O 3.14 -0.39 1.11; O 1.64 1.68 -2.48; Ga -1.74 -0.28 -2.96", "imaginary_wavenumber_cm⁻¹": 103}, "end": {"metals_about_the_emptied_site": "InGa2"}, "end_over_the_start_eV": {"r²SCAN": 0.18, "HSE06": 0.19, "DD-PBE0": 0.19, "HISS": 0.14, "HSE06, relaxed": 0.2}, "barrier_eV": {"r²SCAN": 1.01, "HSE06": 1.05, "DD-PBE0": 1.08, "HISS": 1.13, "HSE06, relaxed": 1.06}, "barrier's_range_across_methods": {"eV": 0.11, "percent_of_their_mean": 11}, "zero-point_change_eV": -0.03, "rates": {"100 °C": {"prefactor_THz": 14.0, "log10_of_the_rate_per_second": {"r²SCAN": -0.6, "HSE06": -1.1, "DD-PBE0": -1.4, "HISS": -2.1, "HSE06, relaxed": -1.1}, "range_in_decades": 1.5}, "250 °C": {"prefactor_THz": 13.0, "log10_of_the_rate_per_second": {"r²SCAN": 3.4, "HSE06": 3.0, "DD-PBE0": 2.7, "HISS": 2.3, "HSE06, relaxed": 2.9}, "range_in_decades": 1.1}, "400 °C": {"prefactor_THz": 13.0, "log10_of_the_rate_per_second": {"r²SCAN": 5.5, "HSE06": 5.2, "DD-PBE0": 5.0, "HISS": 4.7, "HSE06, relaxed": 5.2}, "range_in_decades": 0.9}}}]}, {"charge": "0", "start": {"vacant_O_site_in_the_perfect_film": {"its_metals_(and_how_many_O_each_has)": "Ga at 1.90 Å (4 O), Ga at 1.90 Å (4 O), Ga at 1.97 Å (5 O), In at 2.54 Å (6 O)", "Bader_charge_e": -1.32, "electron's_potential_energy_over_the_mean_at_O_eV": -0.65}, "trapped_electrons": {"of_the_highest_filled_level": "Ga with 3 O has 21% (and gains 0.63 e), Ga with 4 O has 18% (and gains 0.55 e)", "closest_of_those_metals": "Ga–Ga at 2.64 Å, against 3.15 in the perfect film"}}, "search": "13 relaxations at neighbouring places, 14 NEBs and 17 saddles", "ionising": "It can give electrons to the conduction band. In r²SCAN the lowest such way found has its top 0.57 eV over the start. That is only an upper bound, and has no rate, since the band lies well over its true edge at this k-point.", "hops": "None with a converged saddle and its electrons trapped all the way was found within about 3.5 eV, which doesn't show that there is none."}], "note_on_the_runs": "A run of rough relaxations has up to four, with the time of all and the steps of the longest.", "run_times": ["rough r²SCAN relaxations of a search, in our DFT code, 11 runs (179 atoms): 70 to 1,923 s each on 4 vCPUs (AMD EPYC, Intel Xeon).", "rough r²SCAN bands, with their saddles and descents, in our DFT code, 25 runs (179 atoms): 250 to 3,024 s each on 8 vCPUs (AMD EPYC, Intel Xeon).", "rough r²SCAN bands, with their saddles and descents, in our DFT code, 60 runs (179 atoms): 176 to 3,588 s each on 4 vCPUs (AMD EPYC, Intel Xeon).", "rough r²SCAN bands, with their saddles and descents, in our DFT code, 5 runs (179 atoms): 17 to 63 s each on one H100.", "r²SCAN saddle search and single point, in our DFT code, 4 runs (179 atoms): 265 to 816 s each on 8 vCPUs (AMD EPYC, AMD EPYC 9755, Intel Xeon).", "single points in HSE06, DD-PBE0, HISS, with the search for lower states, in our DFT code, 2 runs (179 atoms): 758 to 1,167 s each on 16 vCPUs (AMD EPYC 9R45, Intel Xeon 6975P-C).", "HSE06 saddle search and single point, in our DFT code, 3 runs (179 atoms): 733 to 1,505 s each on 16 vCPUs (AMD EPYC 9R45).", "r²SCAN relaxation and single point, in our DFT code, 3 runs (179 atoms): 224 to 294 s each on 8 vCPUs (AMD EPYC, Intel Xeon).", "single points in HSE06, DD-PBE0, HISS, with the search for lower states, in our DFT code, 4 runs (179 atoms): 39 to 46 s each on one H100.", "HSE06 relaxation and single point, in our DFT code, 2 runs (179 atoms): 420 to 480 s each on 16 vCPUs (AMD EPYC 9R45).", "the whole cell's rough r²SCAN force constants, by finite differences, in our DFT code, 3 runs (179 atoms): 3,612 to 4,073 s each on 16 vCPUs (AMD EPYC 9R45).", "HSE06 relaxation and single point, in our DFT code (179 atoms): 26 s on one H100.", "the whole cell's rough r²SCAN force constants, by finite differences, in our DFT code (179 atoms): 218 s on one H100."]}